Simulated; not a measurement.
{"material": "P6₃/mmc Mo₂GaC(0001) on I4₁/a CaMoO₄(101)", "family": "metals on semiconductors and insulators", "design": {"substrate": "CaMoO4", "film": "Mo2GaC", "fit": 1}, "method": "One abrupt interface between two stoichiometric slabs in vacuum, at 0 K, with the film strained to the substrate. Indices are on the axes of each space group's standard setting. Each crystal was relaxed beforehand in r²SCAN+rVV10 in VASP. The learned potential PET-MAD ranked its faces and endings, and with D3 chose the arrangement, and but for magnetic metals and some other magnets set the film's thinning and inner displacements and each slab's far face, which DFT holds as they are. r²SCAN+rVV10 in our DFT code (PAW, 480 eV, dipole correction) relaxed up to 6 Å on each side of the interface, and the same atoms of each slab alone, for up to three pairs of endings. The values are those of the pair with the highest work of separation less the cost of its two cuts, which is the potential's less what the bare slabs gain in DFT. Band edges are those of the unstrained bulk crystals in HSE06, plus any spin–orbit shift from r²SCAN in VASP, lined up by the atoms' potentials in each slab's middle, and followed to the interface along any field there.", "check_against_measurements": {"summary": "The barriers were compared with published measurements on 249 pairs, whatever face was measured and with a pair's two barriers related by its measured gap, and were 0.45 eV off for electrons and 0.53 for holes (root mean square), with the largest misses on wide gaps. Their differences between two substrates under one metal beat predicting none, though for electrons only narrowly without the gaps of over 5 eV, but those between two metals on one substrate didn't: they were 0.44 eV off against 0.38, though 70% of those measured at 0.2 eV or more had the right sign. The works were compared with those of 62 pairs, mostly from liquid drops on ceramics or glass and then raised by 28% (the median by which the solid metals' calculated surface energies exceed their liquids' measured surface tensions), and were 0.76 J/m² too high on average, most of all on nitrides, SiC and diamond, and their differences were worse than predicting none (1.04 against 0.54 J/m²). The dipole is unchecked. Where two metals' barriers were calculated to differ by 0.65 eV or more, the measured difference was typically a third of that, so a ranking of metals is the calculation's, and may not hold in real contacts. The 25 electron barriers that were calculated at 0.6 eV or less, with 1.5 eV or more for holes, were 0.5 eV too low on average. About a fifth of the library was added after this comparison: most of its magnets, ordered alloys and semimetals, every crystal of over 24 atoms, and those with Pr, Nd or a noble gas. Eleven electron barriers with those metals, seven of them Cr's, were then 0.77 eV off, or 0.43 without Cr on BN, which was 2.2 eV too low. Three more were stopped unfinished.", "properties": {"electron barrier": {"bar": "missed, with an error in a change of substrate of 0.63 eV, against a bar of 0.40 and 1.31 for predicting no change", "least_change_taken_as_resolved": "0.65 eV"}, "hole barrier": {"bar": "missed, with an error in a change of substrate of 0.80 eV, against a bar of 0.40 and 1.71 for predicting no change", "least_change_taken_as_resolved": "0.8 eV"}}, "failed": {"a barrier's change between two metals on one substrate": "an error of 0.44 eV, against a bar of 0.40 and 0.38 for predicting no change", "work of separation": "an error in a change of 1.04 J/m², against a bar of 0.45 and 0.54 for predicting no change"}}, "known_limit": "Against measurements of liquid metals on crystals with a gap, this method's works of separation did worse than predicting no change. They are those of ideal, clean faces, and can be many times the measured ones, above all on diamond, SiC and nitrides. Our DFT code often warns that a k-mesh, which is shifted off Γ, lacks the crystal's symmetry. For 107 bulk crystals with that warning, the HSE06 gaps were within 0.1 eV of VASP's. Its effect on the slabs is untested.", "warnings": ["Nothing tests how far the two crystals would react in time, or whether this interface could be grown. Other faces, endings or oxygen contents can give very different values."], "caution": "Some of these results are doubtful; see the notes after them.", "substrate": {"formula": "CaMoO4", "space_group": "I4_1/a", "lattice_lengths_A": [5.209, 5.209, 11.305], "face": "(101)", "cells_in_the_ending": 1, "outer_planes_before_relaxing": "CaO, O at 0.4 Å, O at 0.8 Å, Mo at 1.2 Å", "on_the_relaxed_bare_face": "each element's outermost atom lies at a depth of 0.0 Å for O, 0.4 Å for Ca and 1.2 Å for Mo", "hse06_gap_eV": 4.82, "r2scan_rvv10_gap_without_spin_orbit_coupling_eV": 3.75, "spin_orbit_coupling_included": true, "bare_ionisation_energy_eV": 6.99, "bare_electron_affinity_eV": 2.17}, "film": {"formula": "Mo2GaC", "space_group": "P6_3/mmc", "lattice_lengths_A": [3.046, 3.046, 13.104], "face": "(0001)", "cells_in_the_ending": 1, "outer_planes_before_relaxing": "Mo, C at 1.2 Å, Mo at 2.3 Å", "on_the_relaxed_bare_face": "each element's outermost atom lies at a depth of 0.0 Å for Mo, 1.1 Å for C and 4.3 Å for Ga", "note": "The lattice lengths are the unstrained crystal's, and the bare levels the strained film's.", "bare_work_function_eV": 4.74}, "fit": "8 cells of Mo₂GaC(0001) on 2 of CaMoO₄(101), with [1-100] along [010], in 64.8 Å² and 160 atoms; the film is strained by +2.2% and −1.3% in the plane and −0.5% along its normal", "values": {"electron_barrier_eV": 0.49, "hole_barrier_eV": 4.33, "work_of_separation_J_per_m2": 1.34, "shortest_distance_across_A": 2.01, "interface_dipole_eV": 2.08}, "standard_errors": {}, "definitions": {"electron_barrier_eV": "The substrate's conduction edge less the Fermi level.", "hole_barrier_eV": "The Fermi level less the substrate's valence edge.", "work_of_separation_J_per_m2": "The energy to part the interface into two relaxed slabs, with the film still strained.", "shortest_distance_across_A": "The shortest distance between an atom of the substrate and one of the film.", "interface_dipole_eV": "How far joining raises the film's levels against the substrate's, from where a common vacuum level puts them."}, "search": ["the learned potential PET-MAD, with D3's dispersion, relaxed 32 placings of 2 pairs of endings, and has a work of separation of 1.92 J/m² for this one", "CaMoO₄ ends, before relaxing and in one cell of its face, in CaO, O at 0.4 Å, O at 0.8 Å, Mo at 1.2 Å", "Mo₂GaC ends, before relaxing and in one cell of its face, in Mo, C at 1.2 Å, Mo at 2.3 Å"], "other_endings": [], "bonding": "shortest distance across 2.01 Å (Mo–O, the film's atom first); contacts within 1.17 times their covalent radii and 0.7 Å of both atoms' shortest: Mo–O 12.3 per nm² at 2.01–2.37 Å, Mo–Mo 1.5 per nm² at 2.65 Å", "structure": {"cell_A": [[5.209, 0.0, 0.0], [0.0, 12.447, 0.0], [0.0, 0.0, 44.8]], "symbols": "Ca O O O Mo O O Mo O O O Ca Ca O O O Mo O O Mo O O O Ca Ca O O O Mo O O Mo O O O Ca Ca O O O Mo O O Mo O O O Ca Ca O O O Mo O O Mo O O O Ca Ca O O O Mo O O Mo O O O Ca Ca O O O Mo O O Mo O O O Ca Ca O O O Mo O O Mo O O O Ca Ga Mo C Mo Ga Mo C Mo Ga Mo C Mo Ga Mo C Mo Ga Mo C Mo Ga Mo C Mo Ga Mo C Mo Ga Mo C Mo Ga Mo C Mo Ga Mo C Mo Ga Mo C Mo Ga Mo C Mo Ga Mo C Mo Ga Mo C Mo Ga Mo C Mo Ga Mo C Mo", "substrate_atoms": 96, "positions_from_the_learned_potential_A": [[2.66, 1.23, 7.54], [1.53, 5.68, 7.11], [3.22, 3.43, 7.52], [0.7, 2.51, 8.03], [2.57, 4.87, 8.28], [3.96, 5.95, 8.62], [3.96, 1.04, 9.36], [0.01, 2.28, 9.62], [1.73, 4.48, 9.82], [4.39, 3.67, 10.34], [1.32, 1.72, 10.69], [5.2, 5.88, 10.78], [2.6, 3.36, 11.93], [3.95, 1.32, 12.02], [3.4, 5.59, 12.4], [0.8, 4.78, 12.77], [0.0, 0.77, 13.14], [1.26, 1.99, 13.46], [3.95, 3.22, 14.0], [0.0, 4.43, 14.32], [4.41, 0.42, 14.69], [4.41, 5.84, 15.06], [1.26, 3.89, 15.45], [2.6, 1.86, 15.5], [2.6, 5.52, 16.69], [3.95, 3.5, 16.74], [0.8, 1.55, 17.13], [3.4, 0.74, 17.5], [0.0, 2.95, 17.87], [1.26, 4.17, 18.19], [3.95, 5.4, 18.73], [2.6, 0.39, 19.05], [4.41, 2.6, 19.42], [1.81, 1.79, 19.79], [1.27, 6.05, 20.14], [2.53, 4.05, 20.17], [0.06, 1.47, 21.41], [3.63, 5.15, 22.02], [0.86, 3.66, 21.9], [4.03, 3.09, 23.72], [5.06, 4.63, 23.02], [3.74, 0.09, 22.81], [1.27, 1.4, 23.61], [2.44, 2.4, 24.53], [4.6, 5.5, 24.76], [1.48, 4.07, 24.55], [3.73, 1.0, 25.5], [0.13, 11.97, 24.29], [0.05, 7.45, 7.54], [4.13, 11.9, 7.11], [0.62, 9.66, 7.52], [3.31, 8.74, 8.03], [5.17, 11.09, 8.28], [1.35, 12.17, 8.62], [1.36, 7.26, 9.36], [2.62, 8.5, 9.62], [4.34, 10.71, 9.82], [1.78, 9.89, 10.34], [3.92, 7.94, 10.69], [2.6, 12.1, 10.78], [5.2, 9.58, 11.93], [1.35, 7.55, 12.02], [0.8, 11.81, 12.4], [3.4, 11.0, 12.77], [2.6, 7.0, 13.14], [3.87, 8.21, 13.46], [1.34, 9.44, 14.0], [2.6, 10.65, 14.32], [1.81, 6.65, 14.69], [1.81, 12.06, 15.06], [3.87, 10.11, 15.45], [0.0, 8.09, 15.5], [0.0, 11.74, 16.69], [1.34, 9.72, 16.74], [3.4, 7.77, 17.13], [0.8, 6.96, 17.5], [2.6, 9.18, 17.87], [3.87, 10.39, 18.19], [1.34, 11.62, 18.73], [0.0, 6.61, 19.05], [1.81, 8.83, 19.42], [4.41, 8.02, 19.79], [3.85, 12.3, 20.19], [0.0, 10.25, 20.18], [2.56, 7.68, 21.22], [1.13, 11.78, 21.8], [3.46, 9.95, 21.77], [0.94, 9.11, 22.25], [2.6, 11.2, 22.65], [0.74, 6.37, 22.74], [3.71, 7.67, 23.14], [0.17, 8.15, 23.54], [2.16, 10.84, 24.38], [4.79, 9.43, 24.79], [1.47, 7.73, 24.85], [2.54, 5.97, 24.03], [3.59, 4.29, 37.69], [4.47, 5.84, 35.61], [0.12, 4.29, 34.45], [3.58, 4.28, 33.28], [4.43, 5.84, 31.19], [3.59, 4.36, 29.06], [0.09, 4.25, 27.79], [4.43, 5.74, 26.68], [3.59, 7.4, 37.69], [4.47, 8.95, 35.61], [0.12, 7.4, 34.45], [3.58, 7.4, 33.28], [4.43, 8.95, 31.19], [3.57, 7.38, 29.0], [0.02, 7.39, 27.73], [4.47, 9.1, 26.72], [0.99, 5.85, 37.69], [1.86, 7.4, 35.61], [2.72, 5.84, 34.45], [0.97, 5.84, 33.28], [1.83, 7.4, 31.19], [0.94, 5.85, 29.0], [2.66, 5.81, 27.77], [1.79, 7.44, 26.75], [3.59, 10.51, 37.69], [4.47, 12.07, 35.61], [0.12, 10.51, 34.45], [3.58, 10.51, 33.28], [4.43, 12.06, 31.19], [3.58, 10.44, 29.1], [0.15, 10.53, 27.9], [4.43, 12.19, 27.01], [0.99, 8.96, 37.69], [1.86, 10.51, 35.61], [2.72, 8.95, 34.45], [0.97, 8.95, 33.28], [1.83, 10.51, 31.19], [0.96, 8.92, 29.03], [2.71, 8.96, 27.81], [1.91, 10.6, 26.76], [3.59, 1.18, 37.69], [4.47, 2.73, 35.61], [0.12, 1.17, 34.45], [3.58, 1.17, 33.28], [4.43, 2.73, 31.19], [3.61, 1.2, 29.21], [0.22, 1.19, 28.1], [4.42, 2.54, 26.87], [0.99, 12.07, 37.69], [1.86, 1.17, 35.61], [2.72, 12.07, 34.45], [0.97, 12.06, 33.28], [1.83, 1.17, 31.19], [0.97, 12.0, 29.19], [2.68, 12.02, 28.06], [2.0, 1.21, 26.86], [0.99, 2.73, 37.69], [1.86, 4.29, 35.61], [2.72, 2.73, 34.45], [0.97, 2.73, 33.28], [1.83, 4.28, 31.19], [0.96, 2.82, 29.13], [2.73, 2.78, 28.04], [1.83, 4.11, 26.64]], "relaxed_positions_A": [[2.66, 1.23, 7.54], [1.53, 5.68, 7.11], [3.22, 3.43, 7.52], [0.7, 2.51, 8.03], [2.57, 4.87, 8.28], [3.96, 5.95, 8.62], [3.96, 1.04, 9.36], [0.01, 2.28, 9.62], [1.73, 4.48, 9.82], [4.39, 3.67, 10.34], [1.32, 1.72, 10.69], [5.2, 5.88, 10.78], [2.6, 3.36, 11.93], [3.95, 1.32, 12.02], [3.4, 5.59, 12.4], [0.8, 4.78, 12.77], [0.0, 0.77, 13.14], [1.26, 1.99, 13.46], [3.95, 3.22, 14.0], [0.0, 4.43, 14.32], [4.41, 0.42, 14.69], [4.41, 5.84, 15.06], [1.26, 3.89, 15.45], [2.6, 1.86, 15.5], [2.6, 5.52, 16.69], [3.95, 3.5, 16.74], [0.8, 1.55, 17.13], [3.4, 0.74, 17.5], [0.0, 2.95, 17.87], [1.26, 4.17, 18.19], [3.95, 5.4, 18.73], [2.6, 0.39, 19.05], [4.41, 2.6, 19.42], [1.81, 1.79, 19.79], [1.27, 6.05, 20.13], [2.53, 4.05, 20.25], [0.05, 1.51, 21.55], [3.66, 5.2, 22.0], [0.92, 3.66, 21.9], [4.04, 2.99, 23.55], [5.05, 4.6, 23.02], [3.71, 0.04, 22.77], [1.28, 1.29, 23.65], [2.44, 2.35, 24.49], [4.62, 5.36, 24.71], [1.61, 4.06, 24.54], [3.76, 0.98, 25.41], [0.05, 11.82, 24.27], [0.05, 7.45, 7.54], [4.13, 11.9, 7.11], [0.62, 9.66, 7.52], [3.31, 8.74, 8.03], [5.17, 11.09, 8.28], [1.35, 12.17, 8.62], [1.36, 7.26, 9.36], [2.62, 8.5, 9.62], [4.34, 10.71, 9.82], [1.78, 9.89, 10.34], [3.92, 7.94, 10.69], [2.6, 12.1, 10.78], [5.2, 9.58, 11.93], [1.35, 7.55, 12.02], [0.8, 11.81, 12.4], [3.4, 11.0, 12.77], [2.6, 7.0, 13.14], [3.87, 8.21, 13.46], [1.34, 9.44, 14.0], [2.6, 10.65, 14.32], [1.81, 6.65, 14.69], [1.81, 12.06, 15.06], [3.87, 10.11, 15.45], [0.0, 8.09, 15.5], [0.0, 11.74, 16.69], [1.34, 9.72, 16.74], [3.4, 7.77, 17.13], [0.8, 6.96, 17.5], [2.6, 9.18, 17.87], [3.87, 10.39, 18.19], [1.34, 11.62, 18.73], [0.0, 6.61, 19.05], [1.81, 8.83, 19.42], [4.41, 8.02, 19.79], [3.86, 12.3, 20.17], [0.0, 10.27, 20.24], [2.56, 7.66, 21.25], [1.09, 11.79, 21.79], [3.43, 9.94, 21.71], [0.95, 9.16, 22.22], [2.55, 11.16, 22.64], [0.8, 6.41, 22.73], [3.75, 7.68, 23.12], [0.22, 8.15, 23.52], [2.16, 10.82, 24.38], [4.77, 9.4, 24.76], [1.51, 7.82, 24.83], [2.57, 6.02, 24.05], [3.64, 4.31, 37.67], [4.52, 5.86, 35.59], [0.17, 4.31, 34.44], [3.63, 4.3, 33.26], [4.49, 5.86, 31.18], [3.64, 4.36, 29.07], [0.14, 4.26, 27.82], [4.5, 5.78, 26.69], [3.64, 7.42, 37.67], [4.52, 8.97, 35.59], [0.17, 7.42, 34.44], [3.63, 7.42, 33.26], [4.49, 8.97, 31.18], [3.62, 7.39, 29.02], [0.1, 7.4, 27.82], [4.5, 9.07, 26.75], [1.04, 5.86, 37.67], [1.92, 7.42, 35.59], [2.78, 5.86, 34.44], [1.03, 5.86, 33.26], [1.88, 7.41, 31.18], [1.0, 5.83, 29.02], [2.75, 5.85, 27.81], [1.84, 7.43, 26.77], [3.64, 10.53, 37.67], [4.52, 12.08, 35.59], [0.17, 10.53, 34.44], [3.63, 10.53, 33.26], [4.49, 12.08, 31.18], [3.62, 10.48, 29.1], [0.18, 10.55, 27.89], [4.47, 12.22, 27.0], [1.04, 8.98, 37.67], [1.92, 10.53, 35.59], [2.78, 8.97, 34.44], [1.03, 8.97, 33.26], [1.88, 10.53, 31.18], [1.02, 8.97, 29.04], [2.77, 8.96, 27.84], [1.92, 10.57, 26.73], [3.64, 1.2, 37.67], [4.52, 2.75, 35.59], [0.17, 1.19, 34.44], [3.63, 1.19, 33.26], [4.49, 2.75, 31.18], [3.69, 1.2, 29.19], [0.29, 1.21, 28.08], [4.47, 2.56, 26.86], [1.04, 12.09, 37.67], [1.92, 1.19, 35.59], [2.78, 12.08, 34.44], [1.03, 12.08, 33.26], [1.88, 1.19, 31.18], [1.05, 12.04, 29.16], [2.71, 11.99, 27.99], [2.06, 1.26, 26.88], [1.04, 2.75, 37.67], [1.92, 4.31, 35.59], [2.78, 2.75, 34.44], [1.03, 2.75, 33.26], [1.88, 4.3, 31.18], [1.04, 2.82, 29.14], [2.76, 2.82, 28.01], [1.86, 4.21, 26.68]], "largest_force_eV_per_A": 0.076}, "notes_on_the_results": {"warnings": ["The joined cell has rearranged, moving an atom of O in CaMoO₄ by 1.5 Å, and another search could end elsewhere."]}, "run_times": ["structure search with the learned potential PET-MAD and D3 (160 atoms): 435 s on 16 vCPUs (AMD EPYC).", "r²SCAN+rVV10 potentials and edges of a bulk crystal in our DFT code (12 atoms): 6 s on 16 vCPUs (AMD EPYC).", "HSE06 band edges of a bulk crystal in our DFT code (12 atoms): 10 s on 16 vCPUs (AMD EPYC).", "r²SCAN+rVV10 relaxation of a slab in our DFT code, 3 runs (64 to 160 atoms): 127 to 698 s each on 16 vCPUs (Intel Xeon).", "r²SCAN+rVV10 single point of a slab in our DFT code (160 atoms): 349 s on 60 vCPUs (AMD EPYC).", "r²SCAN+rVV10 single point of a slab in our DFT code, 2 runs (64 to 96 atoms): 75 to 122 s each on 16 vCPUs (Intel Xeon)."]}